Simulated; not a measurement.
{"subject": "Diffusion of W's own atoms along the Σ3 (110) twist boundary of W (bcc)", "series": ["Solutes and the host's own atoms diffusing along the Σ3 (110) twist boundary of W (bcc), in which the moving element changes", "Diffusion of the host's own atoms along grain boundaries of W (bcc), in which the boundary changes", "Diffusion of the host's own atoms along the Σ3 (110) twist boundary of metals, in which the host changes"], "method": "Plane-wave PAW r²SCAN, at a cutoff of 330 eV, with no spin–orbit coupling, zero-point energy, tunnelling or entropy. The periodic cell has 156 sites and one defect, 9.5 Å from its images. Its size is fixed, as are the atoms at its second boundary, 15.9 Å away on one side and 13.4 Å on the other side. The perfect crystal's cell has 128 sites, and meshes that are about as dense. A learned potential proposed the defect's forms and the hops between them, some of several atoms at once, within about 4.5 Å of the boundary. An optimiser of ours then relaxed on r²SCAN's forces the forms that might be lowest, and the forms and saddles of the lowest routes, aiming at 0.03 eV/Å, on 4 k-points and with a Gaussian smearing of 0.25 eV. Those runs had no spin. Hops in which atoms pass from site to site in a ring round the cell were left out. Each relaxed hop was traced from end to end, in steps that move no atom by more than about 1 Å, so a short one may have no points but its ends and its top. No frequencies were calculated. Each energy is a single point on 25 k-points, with a search for lower electronic states, extrapolated from a smearing of 0.15 eV. There the program solves a few k-points and interpolates to the rest, and the search's trials take a coarser mesh. The other methods are such single points on r²SCAN's deciding structures, on 25 k-points, scaled to their own volume of W: PBEsol (330 eV, lengths × 0.9952) and RPBE (330 eV, lengths × 1.0091). Lengths, charges and moments are r²SCAN's. A route is a chain of hops that carries the defect on without end, at least partly along the named direction, and its migration barrier is its highest point over that defect's lowest form. An activation energy adds the cost of forming that defect, with the host's atoms taken from or given to the perfect crystal.", "known_errors": "In random cases without a gap, a second search, twice as hard and on another potential, changed the easiest direction's value by 0.03 eV on average (2% of the mean value), and by over 0.1 eV in 4 of 32, and the other direction's by 0.02 eV on average (1% of the mean value), and by over 0.1 eV in 3 of 32. In tests, mostly of metals' grain boundaries, a new search in a cell of about twice the area changed the easiest direction's value by 0.15 eV on average (8% of the mean value), and by over 0.1 eV in 7 of 12, and the other direction's by 0.13 eV on average (6% of the mean value), and by over 0.1 eV in 3 of 11. One ordered boundary or interface at 0 K isn't a real one, which is more disordered and has many routes.", "lab_check": "This sort missed its lab check, of activation energies in metals. Differences between guests in one metal were off by 0.41 eV, or 148% of their measured size. Differences between metals' self-diffusion were off by 0.50 eV, or 54% of their measured size. Most guests' measurements are of the triple product, which includes segregation, and were compared with the route's top over the guest in the perfect crystal. The median of three of our higher-energy boundaries stood for a polycrystal. Each was taken in its easiest direction, though a real polycrystal needs the harder ones too.", "clean_boundary": {"method": "r²SCAN", "crystal": "bcc", "sigma": 3, "disorientation_deg": 60.0, "energy_J_m2": 0.885, "excess_volume_A": 0.08, "work_of_separation_J_m2": 6.17, "roomiest_hole_radius_A": 1.96, "roomiest_hole_radius_in_the_bulk_A": 1.77, "repeat_in_coincidence_cells": 1, "found_by": "A search of 3,055 trials on interatomic potentials, ranked by the learned PET-MAD, varied the grains' slide, the boundary's number of atoms and its repeat, at the crystal's composition. r²SCAN relaxed the lowest candidates, and this is the lowest of those that ended soundly, or the simplest that ties with it."}, "in_the_perfect_crystal": [{"defect": "the W vacancy", "searched": {"PET-MAD": {"starts": 5, "forms": 1, "paths": 2}, "r²SCAN": {"forms": 1, "paths": 1}}, "forms": [{"form": "A", "emptiest_W_site_before_it_was_emptied": {"neighbours_A": {"W": [2.74, 2.74, 2.74, 2.74, 2.74, 2.74, 2.74, 2.74, 3.17, 3.17, 3.17, 3.17, 3.17, 3.17]}, "next_atom_beyond_those_A": 4.48, "Voronoi_volume_A3": 15.9}, "nearest_atom_to_that_site_now_A": 2.72, "over_the_lowest_form_eV": {"r²SCAN": 0.0}}], "formation_energy_eV": {"r²SCAN": 3.56, "PBEsol": 3.39, "RPBE": 3.18}, "main_hops": [{"hop": 1, "between_forms": ["A", "A"], "atoms_that_move_A": [["W", 2.7]], "W_at_the_top": {"neighbours_A": {"W": [2.67, 2.67, 2.67, 2.68, 2.68, 2.68]}, "next_atom_beyond_those_A": 3.37, "Voronoi_volume_A3": 19.6, "Bader_charge_e": 0.11}, "top_over_its_two_ends_eV": {"r²SCAN": [1.92, 1.92]}, "top_over_the_lowest_form_eV": {"r²SCAN": 1.92}}], "lowest_route_in_any_direction": {"hops_in_a_repeat": 1, "repeat_A": 2.74, "highest_hop": 1, "migration_barrier_eV": {"r²SCAN": 1.92, "PBEsol": 1.76, "RPBE": 1.69}}}, {"defect": "the W interstitial", "searched": {"PET-MAD": {"starts": 35, "forms": 3, "paths": 283}, "r²SCAN": {"forms": 3, "paths": 4, "further_tops_looked_at": 34}}, "forms": [{"form": "A", "W_atom_farthest_off_a_site": {"neighbours_A": {"W": [2.24, 2.29, 2.51, 2.64, 2.64, 2.77, 2.77]}, "next_atom_beyond_those_A": 3.02, "Voronoi_volume_A3": 14.1, "from_the_nearest_W_site_A": 1.12, "Bader_charge_e": -0.31}, "host_atoms_well_off_their_sites": 2, "over_the_lowest_form_eV": {"r²SCAN": 0.0}}, {"form": "B", "W_atom_farthest_off_a_site": {"neighbours_A": {"W": [2.23, 2.29, 2.51, 2.63, 2.64, 2.77, 2.78]}, "next_atom_beyond_those_A": 3.04, "Voronoi_volume_A3": 14.1, "from_the_nearest_W_site_A": 1.12, "Bader_charge_e": -0.31}, "host_atoms_well_off_their_sites": 2, "over_the_lowest_form_eV": {"r²SCAN": 0.0}}, {"form": "C", "W_atom_farthest_off_a_site": {"neighbours_A": {"W": [2.23, 2.29, 2.51, 2.63, 2.65, 2.76, 2.78]}, "next_atom_beyond_those_A": 3.02, "Voronoi_volume_A3": 14.1, "from_the_nearest_W_site_A": 1.12, "Bader_charge_e": -0.31}, "host_atoms_well_off_their_sites": 2, "over_the_lowest_form_eV": {"r²SCAN": 0.0}}], "formation_energy_eV": {"r²SCAN": 11.02, "PBEsol": 10.66, "RPBE": 10.24}, "main_hops": [{"hop": 1, "between_forms": ["C", "C"], "atoms_that_move_A": [["W", 1.17], ["W", 1.17], ["W", 0.89], ["W", 0.89]], "W_at_the_top": {"neighbours_A": {"W": [2.27, 2.27, 2.57, 2.57, 2.7, 2.7, 2.83, 2.84]}, "next_atom_beyond_those_A": 3.3, "Voronoi_volume_A3": 14.1, "Bader_charge_e": -0.35}, "top_over_its_two_ends_eV": {"r²SCAN": [0.07, 0.07]}, "top_over_the_lowest_form_eV": {"r²SCAN": 0.07}}], "lowest_route_in_any_direction": {"hops_in_a_repeat": 2, "repeat_A": 10.98, "highest_hop": 1, "migration_barrier_eV": {"r²SCAN": 0.07, "PBEsol": 0.03, "RPBE": 0.05}}}], "at_the_boundary": [{"defect": "the W vacancy", "searched": {"PET-MAD": {"starts": 44, "forms": 16, "paths": 120}, "r²SCAN": {"forms": 8, "paths": 5, "further_tops_looked_at": 3}}, "forms": [{"form": "A", "emptiest_W_site_before_it_was_emptied": {"height_A": 1.12, "neighbours_A": {"W": [2.72, 2.72, 2.72, 2.73, 2.74, 2.74, 2.76, 2.8, 3.15, 3.16, 3.17, 3.17, 3.21]}, "next_atom_beyond_those_A": 3.87, "Voronoi_volume_A3": 16.1}, "nearest_atom_to_that_site_now_A": 2.59, "over_the_lowest_form_eV": {"r²SCAN": 0.0}}, {"form": "B", "emptiest_W_site_before_it_was_emptied": {"height_A": 1.12, "neighbours_A": {"W": [2.72, 2.72, 2.72, 2.73, 2.74, 2.74, 2.76, 2.8, 3.15, 3.16, 3.17, 3.17, 3.21]}, "next_atom_beyond_those_A": 3.87, "Voronoi_volume_A3": 16.1}, "nearest_atom_to_that_site_now_A": 2.59, "over_the_lowest_form_eV": {"r²SCAN": 0.0}}, {"form": "C", "emptiest_W_site_before_it_was_emptied": {"height_A": 1.27, "neighbours_A": {"W": [2.72, 2.72, 2.72, 2.73, 2.74, 2.74, 2.76, 2.8, 3.15, 3.16, 3.17, 3.17, 3.21]}, "next_atom_beyond_those_A": 3.87, "Voronoi_volume_A3": 16.2}, "nearest_atom_to_that_site_now_A": 2.58, "over_the_lowest_form_eV": {"r²SCAN": 0.02}}, {"form": "D", "emptiest_W_site_before_it_was_emptied": {"height_A": 1.27, "neighbours_A": {"W": [2.72, 2.72, 2.72, 2.73, 2.74, 2.74, 2.76, 2.8, 3.15, 3.16, 3.17, 3.17, 3.21]}, "next_atom_beyond_those_A": 3.87, "Voronoi_volume_A3": 16.2}, "nearest_atom_to_that_site_now_A": 2.58, "over_the_lowest_form_eV": {"r²SCAN": 0.02}}, {"form": "E", "emptiest_W_site_before_it_was_emptied": {"height_A": 3.33, "neighbours_A": {"W": [2.72, 2.74, 2.74, 2.74, 2.74, 2.75, 2.75, 2.78, 3.16, 3.16, 3.16, 3.17, 3.17, 3.2]}, "next_atom_beyond_those_A": 4.46, "Voronoi_volume_A3": 15.9}, "nearest_atom_to_that_site_now_A": 2.65, "over_the_lowest_form_eV": {"r²SCAN": 0.57}}, {"form": "F", "emptiest_W_site_before_it_was_emptied": {"height_A": 3.48, "neighbours_A": {"W": [2.72, 2.74, 2.74, 2.74, 2.74, 2.74, 2.75, 2.78, 3.16, 3.16, 3.16, 3.17, 3.17, 3.2]}, "next_atom_beyond_those_A": 4.46, "Voronoi_volume_A3": 15.9}, "nearest_atom_to_that_site_now_A": 2.64, "over_the_lowest_form_eV": {"r²SCAN": 0.62}}], "formation_energy_eV": {"r²SCAN": 3.12, "PBEsol": 3.06, "RPBE": 2.85}, "main_hops": [{"hop": 1, "between_forms": ["A", "B"], "atoms_that_move_A": [["W", 2.59]], "W_at_the_top": {"height_A": 1.06, "neighbours_A": {"W": [2.66, 2.68, 2.7, 2.71, 2.73, 2.75]}, "next_atom_beyond_those_A": 3.16, "Voronoi_volume_A3": 19.3, "Bader_charge_e": 0.08}, "top_over_its_two_ends_eV": {"r²SCAN": [1.16, 1.16]}, "top_over_the_lowest_form_eV": {"r²SCAN": 1.16}}, {"hop": 2, "between_forms": ["C", "D"], "atoms_that_move_A": [["W", 2.57]], "W_at_the_top": {"height_A": 1.22, "neighbours_A": {"W": [2.66, 2.68, 2.7, 2.71, 2.73, 2.75]}, "next_atom_beyond_those_A": 3.16, "Voronoi_volume_A3": 19.3, "Bader_charge_e": 0.08}, "top_over_its_two_ends_eV": {"r²SCAN": [1.15, 1.15]}, "top_over_the_lowest_form_eV": {"r²SCAN": 1.18}}, {"hop": 3, "between_forms": ["C", "C"], "atoms_that_move_A": [["W", 2.68]], "W_at_the_top": {"height_A": 1.17, "neighbours_A": {"W": [2.63, 2.67, 2.68, 2.83, 2.85, 2.86, 2.99, 2.99, 3.13]}, "next_atom_beyond_those_A": 3.49, "Voronoi_volume_A3": 19.1, "Bader_charge_e": 0.07}, "top_over_its_two_ends_eV": {"r²SCAN": [1.34, 1.34]}, "top_over_the_lowest_form_eV": {"r²SCAN": 1.36}}, {"hop": 4, "between_forms": ["B", "D"], "atoms_that_move_A": [["W", 2.45]], "W_at_the_top": {"height_A": 0.1, "neighbours_A": {"W": [2.64, 2.65, 2.76, 2.76, 2.77, 2.87]}, "next_atom_beyond_those_A": 3.21, "Voronoi_volume_A3": 20.1, "Bader_charge_e": 0.14}, "top_over_its_two_ends_eV": {"r²SCAN": [1.61, 1.59]}, "top_over_the_lowest_form_eV": {"r²SCAN": 1.61}}, {"hop": 5, "between_forms": ["A", "C"], "atoms_that_move_A": [["W", 2.45]], "W_at_the_top": {"height_A": 0.11, "neighbours_A": {"W": [2.64, 2.65, 2.76, 2.77, 2.77, 2.89]}, "next_atom_beyond_those_A": 3.2, "Voronoi_volume_A3": 20.1, "Bader_charge_e": 0.14}, "top_over_its_two_ends_eV": {"r²SCAN": [1.62, 1.59]}, "top_over_the_lowest_form_eV": {"r²SCAN": 1.62}}], "lowest_route_along_[1-12]": {"hops_in_a_repeat": 4, "repeat_A": {"[1-12]": 7.76, "[1-1-1]": 0.0}, "highest_hop": 5, "migration_barrier_eV": {"r²SCAN": 1.62, "PBEsol": 1.45, "RPBE": 1.41}}, "lowest_route_along_[1-1-1]": {"hops_in_a_repeat": 1, "repeat_A": {"[1-12]": 0.0, "[1-1-1]": 2.74}, "highest_hop": 3, "migration_barrier_eV": {"r²SCAN": 1.36, "PBEsol": 1.26, "RPBE": 1.23}}}, {"defect": "the W interstitial", "searched": {"PET-MAD": {"starts": 196, "forms": 26, "paths": 1483}, "r²SCAN": {"forms": 11, "paths": 1, "further_tops_looked_at": 7}}, "forms": [{"form": "A", "W_atom_farthest_off_a_site": {"height_A": 1.22, "neighbours_A": {"W": [2.44, 2.44, 2.68, 2.68, 2.71, 2.71, 2.74, 2.74]}, "next_atom_beyond_those_A": 3.22, "Voronoi_volume_A3": 15.2, "from_the_nearest_W_site_A": 1.36, "Bader_charge_e": -0.21}, "host_atoms_well_off_their_sites": 3, "over_the_lowest_form_eV": {"r²SCAN": 0.0}}, {"form": "B", "W_atom_farthest_off_a_site": {"height_A": 1.04, "neighbours_A": {"W": [2.44, 2.44, 2.68, 2.68, 2.71, 2.71, 2.74, 2.75]}, "next_atom_beyond_those_A": 3.22, "Voronoi_volume_A3": 15.2, "from_the_nearest_W_site_A": 1.36, "Bader_charge_e": -0.21}, "host_atoms_well_off_their_sites": 3, "over_the_lowest_form_eV": {"r²SCAN": 0.0}}, {"form": "C", "W_atom_farthest_off_a_site": {"height_A": 0.48, "neighbours_A": {"W": [2.28, 2.34, 2.44, 2.45, 2.5, 2.58, 2.83]}, "next_atom_beyond_those_A": 3.05, "Voronoi_volume_A3": 13.4, "from_the_nearest_W_site_A": 1.45, "Bader_charge_e": -0.52}, "host_atoms_well_off_their_sites": 2, "over_the_lowest_form_eV": {"r²SCAN": 0.1}}, {"form": "D", "W_atom_farthest_off_a_site": {"height_A": 0.49, "neighbours_A": {"W": [2.28, 2.34, 2.44, 2.45, 2.51, 2.57, 2.83]}, "next_atom_beyond_those_A": 3.05, "Voronoi_volume_A3": 13.4, "from_the_nearest_W_site_A": 1.46, "Bader_charge_e": -0.52}, "host_atoms_well_off_their_sites": 2, "over_the_lowest_form_eV": {"r²SCAN": 0.1}}, {"form": "E", "W_atom_farthest_off_a_site": {"height_A": 0.05, "neighbours_A": {"W": [2.3, 2.3, 2.58, 2.59, 2.67, 2.69, 2.72, 2.76]}, "next_atom_beyond_those_A": 3.47, "Voronoi_volume_A3": 14.2, "from_the_nearest_W_site_A": 1.54, "Bader_charge_e": -0.4}, "host_atoms_well_off_their_sites": 1, "over_the_lowest_form_eV": {"r²SCAN": 0.16}}, {"form": "F", "W_atom_farthest_off_a_site": {"height_A": 0.07, "neighbours_A": {"W": [2.3, 2.3, 2.58, 2.59, 2.68, 2.68, 2.73, 2.74]}, "next_atom_beyond_those_A": 3.5, "Voronoi_volume_A3": 14.2, "from_the_nearest_W_site_A": 1.55, "Bader_charge_e": -0.4}, "host_atoms_well_off_their_sites": 1, "over_the_lowest_form_eV": {"r²SCAN": 0.16}}, {"form": "G", "W_atom_farthest_off_a_site": {"height_A": 0.19, "neighbours_A": {"W": [2.27, 2.37, 2.41, 2.46, 2.52, 2.6, 2.75]}, "next_atom_beyond_those_A": 3.14, "Voronoi_volume_A3": 13.5, "from_the_nearest_W_site_A": 1.45, "Bader_charge_e": -0.52}, "host_atoms_well_off_their_sites": 1, "over_the_lowest_form_eV": {"r²SCAN": 0.17}}], "formation_energy_eV": {"r²SCAN": 8.97, "PBEsol": 8.66, "RPBE": 8.32}, "main_hops": [{"hop": 1, "between_forms": ["B", "B"], "atoms_that_move_A": [["W", 0.98], ["W", 0.97], ["W", 0.92], ["W", 0.92], ["W", 0.84], ["W", 0.83]], "W_at_the_top": {"height_A": 1.06, "neighbours_A": {"W": [2.43, 2.45, 2.55, 2.62, 2.65, 2.79, 2.82]}, "next_atom_beyond_those_A": 3.07, "Voronoi_volume_A3": 15.4, "Bader_charge_e": -0.22}, "top_over_its_two_ends_eV": {"r²SCAN": [0.19, 0.19]}, "top_over_the_lowest_form_eV": {"r²SCAN": 0.2}}], "lowest_route_along_[1-12]": {"hops_in_a_repeat": 1, "repeat_A": {"[1-12]": 7.76, "[1-1-1]": 2.74}, "highest_hop": 1, "migration_barrier_eV": {"r²SCAN": 0.2, "PBEsol": 0.2, "RPBE": 0.18}}, "lowest_route_along_[1-1-1]": {"hops_in_a_repeat": 1, "repeat_A": {"[1-12]": 7.76, "[1-1-1]": 2.74}, "highest_hop": 1, "migration_barrier_eV": {"r²SCAN": 0.2, "PBEsol": 0.2, "RPBE": 0.18}}}], "result": {"in the perfect crystal": {"carried_in_r²SCAN_by": "the W vacancy", "activation_energy_eV": {"r²SCAN": 5.49, "PBEsol": 5.15, "RPBE": 4.87}}, "along [1-12]": {"carried_in_r²SCAN_by": "the W vacancy", "activation_energy_eV": {"r²SCAN": 4.74, "PBEsol": 4.51, "RPBE": 4.25}}, "along [1-1-1]": {"carried_in_r²SCAN_by": "the W vacancy", "activation_energy_eV": {"r²SCAN": 4.48, "PBEsol": 4.33, "RPBE": 4.08}}, "easiest_direction_less_the_perfect_crystal_eV": {"r²SCAN": -1.01, "PBEsol": -0.82, "RPBE": -0.8}, "agreement": "The methods agree on the sign. In r²SCAN, PBEsol and RPBE the activation energy is lower along the boundary. They span 0.21 eV, or 21% of the largest.", "log10_rates": {"about": "The common logarithm of (kT/h) exp(−E/kT), per second, with that activation energy as E. The prefactor is assumed, and entropies and correlation are left out, so it may be off by a few powers of ten.", "at_100_C": {"easiest direction": {"r²SCAN": -47.6, "PBEsol": -45.6, "RPBE": -42.2, "spread": 5.4}, "perfect crystal": {"r²SCAN": -61.3, "PBEsol": -56.7, "RPBE": -52.9, "spread": 8.4}}, "at_400_C": {"easiest direction": {"r²SCAN": -20.4, "PBEsol": -19.3, "RPBE": -17.4, "spread": 3.0}, "perfect crystal": {"r²SCAN": -28.0, "PBEsol": -25.4, "RPBE": -23.3, "spread": 4.7}}}}, "structures": {"of": "the W vacancy, at the boundary, relaxed in r²SCAN", "cell_A": [[7.7624, 5.4888, 0.0], [-7.7624, 5.4888, 0.0], [3.8812, 0.0, 29.2921]], "boundary_at_z_A": 14.65, "symbols": "W W W W W W W W W W W W W W W W W W W W W W W W W W W W W W W W W W W W W W W W W W W W W W W W W W W W W W W W W W W W W W W W W W W W W W W W W W W W W W W W W W W W W W W W W W W W W W W W W W W W W W W W W W W W W W W W W W W W W W W W W W W W W W W W W W W W W W W W W W W W W W W W W W W W W W W W W W W", "lowest_form_A": [[10.36, 1.82, 26.9], [5.17, 0.93, 26.9], [7.76, 0.0, 26.98], [3.88, 0.0, 29.22], [6.48, 0.93, 29.29], [9.05, 1.82, 29.29], [10.36, 4.56, 26.9], [5.17, 3.67, 26.9], [7.76, 2.74, 26.98], [3.88, 2.74, 29.22], [6.48, 3.67, 29.29], [9.05, 4.56, 29.29], [10.36, 7.31, 26.9], [5.17, 6.42, 26.9], [7.76, 5.49, 26.98], [3.88, 5.49, 29.22], [6.48, 6.42, 29.29], [9.05, 7.31, 29.29], [10.36, 10.05, 26.9], [5.17, 9.16, 26.9], [7.76, 8.23, 26.98], [3.88, 8.23, 29.22], [6.48, 9.16, 29.29], [9.05, 10.05, 29.29], [1.29, 1.84, 2.21], [6.47, 0.92, 2.21], [3.88, 0.01, 2.23], [7.76, 0.01, 4.45], [5.17, 1.84, 4.46], [2.58, 0.93, 4.46], [6.46, 0.93, 6.7], [1.28, 1.85, 6.7], [3.87, 0.02, 6.7], [2.57, 0.94, 8.94], [5.17, 1.85, 8.94], [7.75, 0.03, 8.95], [3.87, 0.03, 11.16], [6.46, 0.95, 11.19], [9.05, 1.85, 11.2], [5.14, 1.86, 13.39], [2.59, 0.96, 13.38], [7.74, 0.03, 13.49], [3.88, -0.01, 15.69], [6.53, 1.76, 15.74], [2.6, 1.8, 17.96], [5.19, 0.89, 17.95], [7.78, -0.02, 17.96], [3.89, -0.02, 20.19], [6.47, 1.81, 20.2], [9.06, 0.9, 20.19], [5.18, 0.9, 22.44], [10.35, 1.82, 22.44], [7.77, -0.01, 22.44], [3.88, -0.01, 24.67], [9.06, 0.91, 24.69], [6.48, 1.82, 24.69], [1.29, 4.58, 2.21], [6.47, 3.67, 2.21], [3.88, 2.75, 2.23], [7.76, 2.76, 4.45], [5.17, 4.58, 4.46], [2.58, 3.67, 4.46], [6.46, 3.68, 6.7], [1.28, 4.6, 6.7], [3.87, 2.76, 6.7], [2.57, 3.69, 8.94], [5.16, 4.6, 8.94], [7.75, 2.77, 8.95], [3.87, 2.78, 11.16], [6.45, 3.69, 11.18], [9.04, 4.6, 11.18], [5.14, 4.61, 13.4], [2.58, 3.72, 13.39], [7.74, 2.78, 13.46], [3.88, 2.74, 15.69], [9.05, 3.6, 15.76], [6.49, 4.52, 15.76], [2.59, 4.57, 17.94], [5.18, 3.63, 17.96], [7.79, 2.69, 17.95], [3.88, 2.73, 20.19], [6.48, 4.55, 20.2], [9.06, 3.64, 20.2], [5.18, 3.65, 22.45], [10.36, 4.56, 22.44], [7.77, 2.73, 22.45], [3.88, 2.74, 24.67], [9.06, 3.65, 24.69], [6.47, 4.57, 24.69], [1.29, 7.32, 2.21], [6.47, 6.41, 2.21], [3.88, 5.5, 2.23], [7.76, 5.5, 4.45], [5.17, 7.33, 4.46], [2.58, 6.42, 4.46], [6.46, 6.42, 6.7], [1.28, 7.34, 6.7], [3.87, 5.51, 6.7], [2.57, 6.43, 8.95], [5.16, 7.34, 8.94], [7.75, 5.51, 8.94], [3.85, 5.52, 11.18], [6.45, 6.44, 11.18], [9.04, 7.35, 11.18], [5.14, 7.34, 13.38], [2.54, 6.46, 13.5], [7.75, 5.52, 13.45], [3.88, 5.49, 15.67], [9.05, 6.38, 15.75], [6.49, 7.27, 15.76], [2.59, 7.28, 17.92], [5.17, 6.38, 17.96], [7.77, 5.47, 17.98], [3.89, 5.47, 20.2], [6.47, 7.3, 20.2], [9.06, 6.39, 20.2], [5.18, 6.39, 22.44], [10.36, 7.3, 22.44], [7.77, 5.48, 22.45], [3.88, 5.48, 24.67], [9.05, 6.4, 24.69], [6.47, 7.31, 24.69], [1.29, 10.07, 2.21], [6.47, 9.15, 2.21], [3.88, 8.24, 2.23], [7.76, 8.24, 4.45], [5.17, 10.07, 4.46], [2.58, 9.16, 4.46], [6.46, 9.16, 6.7], [1.28, 10.08, 6.7], [3.87, 8.25, 6.7], [2.57, 9.17, 8.94], [5.16, 10.08, 8.94], [7.75, 8.26, 8.95], [3.86, 8.26, 11.18], [6.46, 9.18, 11.18], [9.03, 10.1, 11.2], [5.16, 10.09, 13.39], [2.58, 9.19, 13.39], [7.75, 8.26, 13.46], [3.89, 8.22, 15.71], [9.05, 9.16, 15.76], [6.51, 10.03, 15.77], [2.59, 10.04, 17.95], [5.18, 9.13, 17.96], [7.78, 8.21, 17.97], [3.88, 8.21, 20.19], [6.48, 10.05, 20.19], [9.07, 9.13, 20.2], [5.18, 9.14, 22.44], [10.35, 10.05, 22.44], [7.77, 8.22, 22.45], [3.88, 8.23, 24.67], [9.06, 9.14, 24.69], [6.47, 10.06, 24.69]], "top_of_the_easiest_route_A": [[10.36, 1.82, 26.9], [5.17, 0.93, 26.9], [7.76, 0.0, 26.98], [3.88, 0.0, 29.22], [6.48, 0.93, 29.29], [9.05, 1.82, 29.29], [10.36, 4.56, 26.9], [5.17, 3.67, 26.9], [7.76, 2.74, 26.98], [3.88, 2.74, 29.22], [6.48, 3.67, 29.29], [9.05, 4.56, 29.29], [10.36, 7.31, 26.9], [5.17, 6.42, 26.9], [7.76, 5.49, 26.98], [3.88, 5.49, 29.22], [6.48, 6.42, 29.29], [9.05, 7.31, 29.29], [10.36, 10.05, 26.9], [5.17, 9.16, 26.9], [7.76, 8.23, 26.98], [3.88, 8.23, 29.22], [6.48, 9.16, 29.29], [9.05, 10.05, 29.29], [1.29, 1.79, 2.21], [6.47, 0.88, 2.21], [3.88, -0.04, 2.23], [7.76, -0.07, 4.45], [5.18, 1.76, 4.46], [2.59, 0.85, 4.46], [6.48, 0.81, 6.7], [1.3, 1.72, 6.7], [3.88, -0.11, 6.7], [2.59, 0.77, 8.94], [5.19, 1.7, 8.94], [7.77, -0.14, 8.95], [3.86, -0.16, 11.21], [6.49, 0.74, 11.17], [9.07, 1.66, 11.17], [5.2, 1.52, 13.42], [7.81, -0.15, 13.4], [3.87, 0.18, 15.61], [9.08, 1.11, 15.73], [6.49, 2.01, 15.73], [2.6, 1.97, 17.93], [5.18, 1.06, 17.94], [7.77, 0.14, 17.96], [3.89, 0.11, 20.19], [6.48, 1.94, 20.2], [9.06, 1.02, 20.2], [5.18, 0.99, 22.44], [10.36, 1.9, 22.44], [7.77, 0.07, 22.45], [3.89, 0.04, 24.67], [9.06, 0.95, 24.69], [6.48, 1.87, 24.69], [1.29, 4.54, 2.21], [6.48, 3.62, 2.21], [3.88, 2.71, 2.23], [7.77, 2.67, 4.45], [5.18, 4.5, 4.46], [2.59, 3.59, 4.46], [6.47, 3.55, 6.7], [1.3, 4.47, 6.7], [3.89, 2.64, 6.7], [2.59, 3.52, 8.93], [5.18, 4.43, 8.94], [7.78, 2.61, 8.95], [3.91, 2.53, 11.14], [6.48, 3.49, 11.2], [9.08, 4.42, 11.19], [5.16, 4.28, 13.42], [2.63, 2.69, 13.47], [7.81, 2.63, 13.42], [3.92, 2.96, 15.75], [9.07, 3.85, 15.74], [6.51, 4.75, 15.71], [2.6, 4.72, 17.96], [5.2, 3.8, 17.96], [7.78, 2.89, 17.97], [3.89, 2.85, 20.2], [6.48, 4.68, 20.2], [9.07, 3.77, 20.2], [5.18, 3.73, 22.44], [10.36, 4.64, 22.44], [7.77, 2.82, 22.45], [3.89, 2.78, 24.67], [9.06, 3.7, 24.69], [6.48, 4.61, 24.69], [1.29, 7.28, 2.21], [6.47, 6.37, 2.21], [3.88, 5.45, 2.23], [7.77, 5.42, 4.45], [5.18, 7.24, 4.46], [2.59, 6.34, 4.46], [6.48, 6.3, 6.7], [1.3, 7.21, 6.7], [3.89, 5.38, 6.7], [2.59, 6.26, 8.94], [5.17, 7.17, 8.95], [7.76, 5.35, 8.94], [3.88, 5.28, 11.2], [6.48, 6.23, 11.18], [9.05, 7.16, 11.16], [5.17, 7.04, 13.41], [2.61, 6.18, 13.4], [7.86, 5.44, 13.44], [3.92, 5.65, 15.75], [9.1, 6.59, 15.66], [6.5, 7.49, 15.75], [2.6, 7.46, 17.97], [5.2, 6.54, 17.96], [7.79, 5.63, 17.95], [3.89, 5.6, 20.2], [6.48, 7.43, 20.2], [9.07, 6.51, 20.19], [5.19, 6.48, 22.44], [10.36, 7.39, 22.44], [7.77, 5.56, 22.45], [3.89, 5.53, 24.67], [9.06, 6.44, 24.69], [6.48, 7.36, 24.69], [1.29, 10.02, 2.21], [6.47, 9.11, 2.21], [3.88, 8.2, 2.23], [7.77, 8.16, 4.45], [5.18, 9.99, 4.46], [2.59, 9.08, 4.46], [6.47, 9.04, 6.7], [1.3, 9.96, 6.7], [3.89, 8.13, 6.7], [2.59, 9.01, 8.94], [5.18, 9.92, 8.95], [7.77, 8.09, 8.94], [3.88, 8.05, 11.17], [6.46, 8.98, 11.16], [9.08, 9.88, 11.2], [5.16, 9.8, 13.38], [2.6, 8.94, 13.38], [7.71, 8.11, 13.42], [3.9, 8.4, 15.71], [9.07, 9.36, 15.7], [6.48, 10.24, 15.72], [2.61, 10.21, 17.94], [5.18, 9.3, 17.94], [7.79, 8.37, 17.96], [3.9, 8.34, 20.19], [6.48, 10.17, 20.19], [9.07, 9.26, 20.19], [5.18, 9.22, 22.44], [10.36, 10.13, 22.44], [7.77, 8.31, 22.45], [3.89, 8.27, 24.67], [9.06, 9.19, 24.69], [6.48, 10.1, 24.69]]}, "run_times": ["search for forms and paths on the learned potential PET-MAD, 3 runs (129 to 157 atoms): 28 to 3,875 s each on 16 vCPUs (AMD EPYC, Intel Xeon).", "r²SCAN relaxations of forms, paths and saddles in the DFT code, 27 runs (127 to 157 atoms): 114 to 5,748 s each on 8 vCPUs (AMD EPYC, Intel Xeon).", "search for forms and paths on the learned potential PET-MAD, 19 runs (127 to 157 atoms): 2 to 5,157 s each on 8 vCPUs (AMD EPYC, AMD EPYC 9755, Intel Xeon).", "r²SCAN single point, with a search for lower electronic states, in the DFT code, 21 runs (129 to 157 atoms): 32 to 63 s each on one H100.", "PBEsol stresses of the perfect crystal, for its lattice, in the DFT code (1 atoms): 4 s on 16 vCPUs (AMD EPYC).", "PBEsol single point, with a search for lower electronic states, in the DFT code, 10 runs (129 to 157 atoms): 17 to 38 s each on one H100.", "RPBE stresses of the perfect crystal, for its lattice, in the DFT code (1 atoms): 5 s on 16 vCPUs (AMD EPYC).", "RPBE single point, with a search for lower electronic states, in the DFT code, 11 runs (127 to 157 atoms): 14 to 32 s each on one H100.", "r²SCAN single point, with a search for lower electronic states, in the DFT code, 2 runs (128 to 156 atoms): 241 to 2,788 s each on 16 vCPUs (AMD EPYC, Intel Xeon).", "PBEsol single point, with a search for lower electronic states, in the DFT code, 2 runs (128 to 156 atoms): 88 to 449 s each on 16 vCPUs (AMD EPYC).", "RPBE single point, with a search for lower electronic states, in the DFT code, 2 runs (128 to 156 atoms): 81 to 532 s each on 16 vCPUs (AMD EPYC, Intel Xeon).", "r²SCAN single point, with a search for lower electronic states, in the DFT code, 4 runs (127 to 129 atoms): 28 to 35 s each on one H200.", "PBEsol single point, with a search for lower electronic states, in the DFT code, 3 runs (127 to 129 atoms): 13 to 17 s each on one H200.", "r²SCAN relaxations of forms, paths and saddles in the DFT code, 8 runs (129 atoms): 10 to 138 s each on one H100.", "force constants on the learned potential PET-MAD, from which DFT's optimiser starts, 3 runs (129 atoms): 36 to 66 s each on 8 vCPUs (AMD EPYC 9755).", "RPBE single point, with a search for lower electronic states, in the DFT code, 2 runs (129 atoms): 13 to 16 s each on one H200."]}